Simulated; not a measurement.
{"formula": "TiNF", "space_group": "P4/nmm", "property": "effective masses", "method": {"name": "r²SCAN without spin–orbit coupling or phonons, as the bare bands' conductivity masses, averaged over each edge's carriers at 300 K", "program": "Our DFT code and BoltzTraP2 26.3.1"}, "notes": ["A carrier's mass is the harmonic mean over directions.", "The distance to the next band is the least at one k-point, among the states within 0.1 eV of the edge.", "Values are capped at 50 mₑ. A heavier mass is only rough, and the interpolation's noise can make it far too light.", "Coordinates of k are in the reciprocal axes of the conventional cell."], "caution": "Some of these results are doubtful; see the notes after them.", "structure": {"origin_choice": 2, "cell": {"a": 3.772, "c": 4.925}, "sites": [["Ti", "2c", 0.25, 0.25, 0.1364], ["N", "2a", 0.75, 0.25, 0], ["F", "2c", 0.25, 0.25, 0.4988]], "relaxed_in": "r²SCAN", "starting_structure": "a guess, made by putting other elements into another crystal's structure, and relaxing or resizing it with learned potentials"}, "values": {"electron_mass_mₑ": 0.39, "electron_masses_by_direction_mₑ": {"in the ab plane": 0.26, "along c": "over 50"}, "electron_density_of_states_mass_mₑ": 1.3, "effective_density_of_conduction_states_at_300_K_per_cm3": 3.8e+19, "conduction_bottom_at": "Γ", "distance_to_the_next_conduction_band_eV": 2.28, "hole_mass_mₑ": 0.59, "hole_masses_by_direction_mₑ": {"in the ab plane": 0.4, "along c": 45}, "hole_density_of_states_mass_mₑ": 3.7, "effective_density_of_valence_states_at_300_K_per_cm3": 1.8e+20, "valence_top_at": "near k = (0.22, 0.22, 0)", "distance_to_the_next_valence_band_eV": 1.87}, "ground_state": {"method": "r²SCAN", "program": "our DFT code", "energy_above_hull_meV_per_atom": 31, "magnetic_order": "none"}, "notes_on_the_results": {"notes": ["Electrons, whose edge lies at Γ: 0.26 mₑ in the ab plane and 140 along c, with a harmonic mean of 0.39. Their density-of-states mass, with all bands and valleys, is 1.32 mₑ. At the edge's own wavevector, the next band lies 2.41 eV higher. Among the states within 0.1 eV of the edge, that vertical distance falls to about 2.28 eV.", "The gap of these bands, 0.80 eV, is well under HSE06's with spin–orbit coupling, 1.52, so a light band's mass is probably too light.", "The remaining notes are on the crystal's structure and ground state.", "The crystal's relaxation began in space group P2_1/c with 12 atoms in the primitive cell, and ended within 0.03 Å of the higher symmetry of space group P4/nmm.", "Only estimates put some other structures of this formula higher, so one may still be lower. They rest partly on a stored DFT result in VASP's r²SCAN, shifted by a fit to the scale of our DFT code's r²SCAN, and partly on a structure that a learned potential relaxed, and DFT didn't.", "At its size, the gap in r²SCAN is typically 20 to 40% too narrow, by our tests, and can be under half the real one."], "on_the_method": {"known_error": "These bands' gap is far from HSE06's, which our tests don't cover, and a light band's mass can then be off by a factor of two or more."}}, "run_times": {"this_property": ["Our DFT code, r²SCAN single point with band energies, 7 runs (6 atoms, 288 k-points): from 5 s (bands at 2 k-points) to 9 s (bands at 320 k-points) on 4 vCPUs (AMD EPYC), summing to 48 s.", "BoltzTraP2, band interpolation and Boltzmann transport (6 atoms, 2 bands, 801 irreducible k-points): 43 s on 4 vCPUs (Intel Xeon).", "Together these used 6.1 vCPU-minutes."]}}